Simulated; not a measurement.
{"material": "Pnma PdSi(101) on Pnma Sb₂Se₃(101)", "family": "metals on semiconductors and insulators", "design": {"substrate": "Sb2Se3", "film": "PdSi", "fit": 1}, "method": "One abrupt interface between two stoichiometric slabs in vacuum, at 0 K, with the film strained to the substrate. Indices are on the axes of each space group's standard setting. Each crystal was relaxed beforehand in r²SCAN+rVV10 in VASP. The learned potential PET-MAD ranked its faces and endings, and with D3 chose the arrangement, and but for magnetic metals and some other magnets set the film's thinning and inner displacements and each slab's far face, which DFT holds as they are. r²SCAN+rVV10 in our DFT code (PAW, 480 eV, dipole correction) relaxed up to 6 Å on each side of the interface, and the same atoms of each slab alone, for up to three pairs of endings. The values are those of the pair with the highest work of separation less the cost of its two cuts, which is the potential's less what the bare slabs gain in DFT. Band edges are those of the unstrained bulk crystals in HSE06, plus any spin–orbit shift from r²SCAN in VASP, lined up by the atoms' potentials in each slab's middle, and followed to the interface along any field there.", "check_against_measurements": {"summary": "The barriers were compared with published measurements on 249 pairs, whatever face was measured and with a pair's two barriers related by its measured gap, and were 0.45 eV off for electrons and 0.53 for holes (root mean square), with the largest misses on wide gaps. Their differences between two substrates under one metal beat predicting none, though for electrons only narrowly without the gaps of over 5 eV, but those between two metals on one substrate didn't: they were 0.44 eV off against 0.38, though 70% of those measured at 0.2 eV or more had the right sign. The works were compared with those of 62 pairs, mostly from liquid drops on ceramics or glass and then raised by 28% (the median by which the solid metals' calculated surface energies exceed their liquids' measured surface tensions), and were 0.76 J/m² too high on average, most of all on nitrides, SiC and diamond, and their differences were worse than predicting none (1.04 against 0.54 J/m²). The dipole is unchecked. Where two metals' barriers were calculated to differ by 0.65 eV or more, the measured difference was typically a third of that, so a ranking of metals is the calculation's, and may not hold in real contacts. The 25 electron barriers that were calculated at 0.6 eV or less, with 1.5 eV or more for holes, were 0.5 eV too low on average. About a fifth of the library was added after this comparison: most of its magnets, ordered alloys and semimetals, every crystal of over 24 atoms, and those with Pr, Nd or a noble gas. Eleven electron barriers with those metals, seven of them Cr's, were then 0.77 eV off, or 0.43 without Cr on BN, which was 2.2 eV too low. Three more were stopped unfinished.", "properties": {"electron barrier": {"bar": "missed, with an error in a change of substrate of 0.63 eV, against a bar of 0.40 and 1.31 for predicting no change", "least_change_taken_as_resolved": "0.65 eV"}, "hole barrier": {"bar": "missed, with an error in a change of substrate of 0.80 eV, against a bar of 0.40 and 1.71 for predicting no change", "least_change_taken_as_resolved": "0.8 eV"}}, "failed": {"a barrier's change between two metals on one substrate": "an error of 0.44 eV, against a bar of 0.40 and 0.38 for predicting no change", "work of separation": "an error in a change of 1.04 J/m², against a bar of 0.45 and 0.54 for predicting no change"}}, "known_limit": "Against measurements of liquid metals on crystals with a gap, this method's works of separation did worse than predicting no change. They are those of ideal, clean faces, and can be many times the measured ones, above all on diamond, SiC and nitrides.", "warnings": ["Nothing tests how far the two crystals would react in time, or whether this interface could be grown. Other faces, endings or oxygen contents can give very different values."], "caution": "Some of these results are doubtful; see the notes after them.", "substrate": {"formula": "Sb2Se3", "space_group": "Pnma", "lattice_lengths_A": [11.993, 3.991, 11.636], "face": "(101)", "cells_in_the_ending": 1, "outer_planes_before_relaxing": "Se, Se at 1.4 Å, Sb at 1.8 Å, SbSe at 2.2 Å", "on_the_relaxed_bare_face": "each element's outermost atom lies at a depth of 0.0 Å for Se and 1.7 Å for Sb", "hse06_gap_eV": 1.34, "r2scan_rvv10_gap_without_spin_orbit_coupling_eV": 1.12, "spin_orbit_coupling_included": true, "bare_ionisation_energy_eV": 5.89, "bare_electron_affinity_eV": 4.55}, "film": {"formula": "PdSi", "space_group": "Pnma", "lattice_lengths_A": [5.599, 3.411, 6.148], "face": "(101)", "cells_in_the_ending": 1, "outer_planes_before_relaxing": "Pd₂Si, Si at 0.9 Å, Si at 1.7 Å, Pd₂Si at 2.5 Å", "on_the_relaxed_bare_face": "each element's outermost atom lies at a depth of 0.0 Å for Pd and 0.0 Å for Si", "note": "The lattice lengths are the unstrained crystal's, and the bare levels the strained film's.", "bare_work_function_eV": 4.83}, "fit": "5 cells of PdSi(101) on 2 of Sb₂Se₃(101), with [10-1] along [010], in 133.4 Å² and 240 atoms; the film is strained by −2.0% and −4.0% in the plane and +2.4% along its normal", "values": {"electron_barrier_eV": 0.4, "hole_barrier_eV": 0.94, "work_of_separation_J_per_m2": 0.91, "shortest_distance_across_A": 2.32, "interface_dipole_eV": -0.11}, "standard_errors": {}, "definitions": {"electron_barrier_eV": "The substrate's conduction edge less the Fermi level.", "hole_barrier_eV": "The Fermi level less the substrate's valence edge.", "work_of_separation_J_per_m2": "The energy to part the interface into two relaxed slabs, with the film still strained.", "shortest_distance_across_A": "The shortest distance between an atom of the substrate and one of the film.", "interface_dipole_eV": "How far joining raises the film's levels against the substrate's, from where a common vacuum level puts them."}, "search": ["the learned potential PET-MAD, with D3's dispersion, relaxed 32 placings, and has a work of separation of 1.01 J/m² for this one", "Sb₂Se₃ ends, before relaxing and in one cell of its face, in Se, Se at 1.4 Å, Sb at 1.8 Å, SbSe at 2.2 Å", "PdSi ends, before relaxing and in one cell of its face, in Pd₂Si, Si at 0.9 Å, Si at 1.7 Å, Pd₂Si at 2.5 Å"], "other_endings": [], "bonding": "shortest distance across 2.32 Å (Si–Se, the film's atom first); contacts within 1.17 times their covalent radii and 0.7 Å of both atoms' shortest: Si–Se 1.5 per nm² at 2.32–2.39 Å, Pd–Se 7.5 per nm² at 2.50–2.93 Å, Pd–Sb 3.0 per nm² at 2.68–3.14 Å", "structure": {"cell_A": [[7.983, 0.0, 0.0], [0.0, 16.71, 0.0], [0.0, 0.0, 51.2]], "symbols": "Se Se Sb Se Sb Sb Se Sb Se Se Se Se Sb Se Sb Sb Se Sb Se Se Se Se Sb Se Sb Sb Se Sb Se Se Se Se Sb Se Sb Sb Se Sb Se Se Se Se Sb Se Sb Sb Se Sb Se Se Se Se Sb Se Sb Sb Se Sb Se Se Se Se Sb Se Sb Sb Se Sb Se Se Se Se Sb Se Sb Sb Se Sb Se Se Se Se Sb Se Sb Sb Se Sb Se Se Se Se Sb Se Sb Sb Se Sb Se Se Se Se Sb Se Sb Sb Se Sb Se Se Se Se Sb Se Sb Sb Se Sb Se Se Pd Pd Si Si Si Si Pd Pd Pd Pd Si Si Si Si Pd Pd Pd Pd Si Si Si Si Pd Pd Pd Pd Si Si Si Si Pd Pd Pd Pd Si Si Si Si Pd Pd Pd Pd Si Si Si Si Pd Pd Pd Pd Si Si Si Si Pd Pd Pd Pd Si Si Si Si Pd Pd Pd Pd Si Si Si Si Pd Pd Pd Pd Si Si Si Si Pd Pd Pd Pd Si Si Si Si Pd Pd Pd Pd Si Si Si Si Pd Pd Pd Pd Si Si Si Si Pd Pd Pd Pd Si Si Si Si Pd Pd Pd Pd Si Si Si Si Pd Pd", "substrate_atoms": 120, "positions_from_the_learned_potential_A": [[3.0, 14.91, 6.76], [1.0, 11.79, 8.02], [1.0, 14.41, 8.42], [0.99, 8.28, 8.46], [2.98, 6.59, 8.92], [2.99, 11.04, 9.85], [1.0, 4.12, 9.88], [2.99, 2.0, 10.5], [3.0, 13.41, 10.86], [1.0, 0.18, 11.22], [2.99, 6.96, 11.52], [1.0, 10.4, 12.03], [0.99, 5.1, 12.26], [2.99, 2.97, 12.89], [1.0, 12.84, 12.91], [1.0, 0.63, 13.87], [2.99, 15.55, 14.04], [2.99, 9.5, 14.37], [2.99, 12.14, 14.75], [2.99, 6.31, 14.94], [1.0, 9.39, 16.17], [1.0, 3.56, 16.36], [1.0, 6.2, 16.74], [1.0, 0.15, 17.08], [2.99, 15.07, 17.24], [2.99, 2.85, 18.2], [1.0, 12.73, 18.22], [2.99, 10.6, 18.83], [2.99, 5.29, 19.11], [1.0, 8.78, 19.59], [2.99, 15.53, 19.87], [1.0, 2.3, 20.35], [1.0, 13.71, 20.63], [2.99, 11.58, 21.24], [1.0, 4.74, 21.26], [1.0, 9.23, 22.22], [2.99, 7.45, 22.39], [2.99, 1.4, 22.72], [2.99, 4.04, 23.1], [2.99, 14.92, 23.3], [1.0, 1.29, 24.52], [1.0, 12.16, 24.71], [1.0, 14.81, 25.09], [1.0, 8.76, 25.43], [2.99, 6.97, 25.59], [2.99, 11.46, 26.55], [1.06, 4.46, 26.56], [3.09, 2.4, 27.31], [2.99, 13.92, 27.48], [1.06, 0.54, 28.13], [3.05, 7.36, 28.29], [0.97, 11.01, 28.56], [1.08, 5.46, 28.93], [3.04, 3.4, 29.74], [0.99, 13.42, 29.52], [1.16, 1.26, 30.7], [3.14, 16.06, 31.02], [2.29, 9.72, 30.98], [2.95, 12.31, 31.18], [0.27, 6.95, 31.58], [6.99, 14.91, 6.76], [4.99, 11.79, 8.02], [4.99, 14.41, 8.42], [4.98, 8.28, 8.46], [6.97, 6.59, 8.92], [6.99, 11.04, 9.85], [4.99, 4.12, 9.88], [6.98, 2.0, 10.5], [6.99, 13.41, 10.86], [4.99, 0.18, 11.22], [6.98, 6.96, 11.52], [4.99, 10.4, 12.03], [4.98, 5.1, 12.26], [6.99, 2.97, 12.89], [4.99, 12.84, 12.91], [4.99, 0.63, 13.87], [6.99, 15.55, 14.04], [6.99, 9.5, 14.37], [6.99, 12.14, 14.75], [6.99, 6.31, 14.94], [4.99, 9.39, 16.17], [4.99, 3.56, 16.36], [4.99, 6.2, 16.74], [4.99, 0.15, 17.08], [6.99, 15.07, 17.24], [6.99, 2.85, 18.2], [4.99, 12.73, 18.22], [6.99, 10.6, 18.83], [6.99, 5.29, 19.11], [4.99, 8.78, 19.59], [6.99, 15.53, 19.87], [4.99, 2.3, 20.35], [4.99, 13.71, 20.63], [6.99, 11.58, 21.24], [4.99, 4.74, 21.26], [4.99, 9.23, 22.22], [6.99, 7.45, 22.39], [6.99, 1.4, 22.72], [6.99, 4.04, 23.1], [6.99, 14.92, 23.3], [4.99, 1.29, 24.52], [4.99, 12.16, 24.71], [4.99, 14.81, 25.09], [4.99, 8.76, 25.43], [6.99, 6.97, 25.59], [6.99, 11.46, 26.55], [5.05, 4.49, 26.69], [7.05, 2.35, 27.39], [6.96, 13.93, 27.47], [5.06, 0.59, 28.2], [7.04, 7.36, 28.27], [5.03, 10.85, 28.6], [5.06, 5.63, 29.01], [7.09, 3.4, 29.81], [5.05, 13.24, 29.53], [5.08, 1.25, 30.85], [7.04, 16.18, 31.28], [7.37, 9.56, 31.2], [6.96, 12.57, 31.47], [4.38, 7.39, 32.22], [3.4, 15.83, 44.44], [7.32, 14.17, 44.42], [1.06, 15.84, 44.34], [5.66, 15.84, 43.7], [3.76, 14.16, 42.82], [0.37, 14.17, 42.27], [2.04, 15.84, 41.9], [6.01, 14.17, 41.83], [7.72, 15.83, 40.32], [3.67, 14.17, 40.29], [5.37, 15.84, 40.01], [2.0, 15.85, 39.45], [0.13, 14.15, 38.57], [4.73, 14.18, 38.0], [6.44, 15.84, 37.71], [2.4, 14.18, 37.69], [4.1, 15.88, 36.14], [0.04, 14.19, 36.12], [1.77, 15.85, 35.77], [6.35, 15.86, 35.19], [4.48, 14.22, 34.3], [1.07, 14.24, 33.84], [2.77, 15.85, 33.55], [6.75, 14.22, 33.5], [3.4, 2.47, 44.44], [7.32, 0.8, 44.42], [1.06, 2.48, 44.34], [5.66, 2.47, 43.7], [3.76, 0.8, 42.82], [0.37, 0.8, 42.27], [2.04, 2.47, 41.9], [6.01, 0.8, 41.83], [7.72, 2.46, 40.32], [3.67, 0.8, 40.29], [5.37, 2.47, 40.01], [2.0, 2.48, 39.45], [0.13, 0.79, 38.57], [4.74, 0.8, 38.02], [6.46, 2.45, 37.72], [2.4, 0.81, 37.69], [4.12, 2.48, 36.19], [0.07, 0.79, 36.11], [1.78, 2.48, 35.77], [6.37, 2.44, 35.21], [4.46, 0.85, 34.28], [1.12, 0.88, 33.82], [2.82, 2.54, 33.55], [6.76, 0.83, 33.51], [3.4, 5.81, 44.44], [7.32, 4.15, 44.42], [1.06, 5.82, 44.34], [5.66, 5.82, 43.7], [3.76, 4.14, 42.82], [0.37, 4.14, 42.27], [2.04, 5.81, 41.9], [6.01, 4.14, 41.83], [7.72, 5.81, 40.32], [3.67, 4.15, 40.29], [5.37, 5.81, 40.01], [2.0, 5.83, 39.45], [0.13, 4.13, 38.57], [4.76, 4.13, 38.04], [6.45, 5.81, 37.71], [2.41, 4.13, 37.71], [4.14, 5.7, 36.17], [0.09, 4.12, 36.13], [1.78, 5.75, 35.77], [6.41, 5.75, 35.14], [4.52, 4.05, 34.29], [1.07, 4.11, 33.7], [2.84, 5.68, 33.61], [6.75, 4.03, 33.51], [3.4, 9.15, 44.44], [7.32, 7.49, 44.42], [1.06, 9.16, 44.34], [5.66, 9.16, 43.7], [3.76, 7.48, 42.82], [0.37, 7.48, 42.27], [2.04, 9.15, 41.9], [6.01, 7.48, 41.83], [7.72, 9.15, 40.32], [3.67, 7.49, 40.29], [5.37, 9.15, 40.01], [2.0, 9.17, 39.45], [0.13, 7.47, 38.57], [4.74, 7.47, 38.01], [6.45, 9.13, 37.71], [2.41, 7.47, 37.66], [4.1, 9.23, 36.14], [0.08, 7.43, 36.08], [1.75, 9.16, 35.82], [6.38, 9.2, 35.26], [4.52, 7.43, 34.56], [1.18, 7.41, 33.74], [2.84, 9.13, 33.6], [6.76, 7.61, 33.53], [3.4, 12.49, 44.44], [7.32, 10.83, 44.42], [1.06, 12.5, 44.34], [5.66, 12.5, 43.7], [3.76, 10.82, 42.82], [0.37, 10.82, 42.27], [2.04, 12.5, 41.9], [6.01, 10.82, 41.83], [7.72, 12.49, 40.32], [3.67, 10.83, 40.29], [5.37, 12.5, 40.01], [2.0, 12.51, 39.45], [0.13, 10.81, 38.57], [4.75, 10.84, 38.01], [6.44, 12.52, 37.71], [2.4, 10.85, 37.69], [4.11, 12.52, 36.14], [0.07, 10.86, 36.13], [1.76, 12.54, 35.82], [6.36, 12.52, 35.18], [4.5, 10.88, 34.26], [1.18, 10.79, 33.8], [2.75, 12.62, 33.64], [6.82, 10.75, 33.55]], "relaxed_positions_A": [[3.0, 14.91, 6.76], [1.0, 11.79, 8.02], [1.0, 14.41, 8.42], [0.99, 8.28, 8.46], [2.98, 6.59, 8.92], [2.99, 11.04, 9.85], [1.0, 4.12, 9.88], [2.99, 2.0, 10.5], [3.0, 13.41, 10.86], [1.0, 0.18, 11.22], [2.99, 6.96, 11.52], [1.0, 10.4, 12.03], [0.99, 5.1, 12.26], [2.99, 2.97, 12.89], [1.0, 12.84, 12.91], [1.0, 0.63, 13.87], [2.99, 15.55, 14.04], [2.99, 9.5, 14.37], [2.99, 12.14, 14.75], [2.99, 6.31, 14.94], [1.0, 9.39, 16.17], [1.0, 3.56, 16.36], [1.0, 6.2, 16.74], [1.0, 0.15, 17.08], [2.99, 15.07, 17.24], [2.99, 2.85, 18.2], [1.0, 12.73, 18.22], [2.99, 10.6, 18.83], [2.99, 5.29, 19.11], [1.0, 8.78, 19.59], [2.99, 15.53, 19.87], [1.0, 2.3, 20.35], [1.0, 13.71, 20.63], [2.99, 11.58, 21.24], [1.0, 4.74, 21.26], [1.0, 9.23, 22.22], [2.99, 7.45, 22.39], [2.99, 1.4, 22.72], [2.99, 4.04, 23.1], [2.99, 14.92, 23.3], [1.0, 1.29, 24.52], [1.0, 12.16, 24.71], [1.0, 14.81, 25.09], [1.0, 8.76, 25.43], [2.99, 6.97, 25.59], [2.99, 11.46, 26.55], [1.07, 4.5, 26.51], [3.12, 2.39, 27.32], [3.0, 13.93, 27.48], [1.05, 0.51, 28.13], [3.05, 7.39, 28.26], [0.97, 11.04, 28.56], [1.08, 5.47, 28.89], [3.02, 3.4, 29.74], [1.02, 13.46, 29.48], [1.16, 1.2, 30.69], [3.15, 16.05, 31.0], [2.22, 9.71, 31.0], [2.94, 12.32, 31.18], [0.21, 6.98, 31.54], [6.99, 14.91, 6.76], [4.99, 11.79, 8.02], [4.99, 14.41, 8.42], [4.98, 8.28, 8.46], [6.97, 6.59, 8.92], [6.99, 11.04, 9.85], [4.99, 4.12, 9.88], [6.98, 2.0, 10.5], [6.99, 13.41, 10.86], [4.99, 0.18, 11.22], [6.98, 6.96, 11.52], [4.99, 10.4, 12.03], [4.98, 5.1, 12.26], [6.99, 2.97, 12.89], [4.99, 12.84, 12.91], [4.99, 0.63, 13.87], [6.99, 15.55, 14.04], [6.99, 9.5, 14.37], [6.99, 12.14, 14.75], [6.99, 6.31, 14.94], [4.99, 9.39, 16.17], [4.99, 3.56, 16.36], [4.99, 6.2, 16.74], [4.99, 0.15, 17.08], [6.99, 15.07, 17.24], [6.99, 2.85, 18.2], [4.99, 12.73, 18.22], [6.99, 10.6, 18.83], [6.99, 5.29, 19.11], [4.99, 8.78, 19.59], [6.99, 15.53, 19.87], [4.99, 2.3, 20.35], [4.99, 13.71, 20.63], [6.99, 11.58, 21.24], [4.99, 4.74, 21.26], [4.99, 9.23, 22.22], [6.99, 7.45, 22.39], [6.99, 1.4, 22.72], [6.99, 4.04, 23.1], [6.99, 14.92, 23.3], [4.99, 1.29, 24.52], [4.99, 12.16, 24.71], [4.99, 14.81, 25.09], [4.99, 8.76, 25.43], [6.99, 6.97, 25.59], [6.99, 11.46, 26.55], [5.04, 4.49, 26.71], [7.02, 2.3, 27.42], [6.96, 13.94, 27.42], [5.05, 0.61, 28.24], [7.03, 7.39, 28.23], [5.02, 10.87, 28.6], [5.07, 5.66, 29.01], [7.08, 3.39, 29.82], [5.05, 13.23, 29.61], [5.09, 1.29, 31.01], [7.03, 16.14, 31.29], [7.29, 9.59, 31.23], [6.98, 12.59, 31.5], [4.37, 7.37, 32.26], [3.4, 15.83, 44.48], [7.32, 14.17, 44.46], [1.06, 15.84, 44.38], [5.66, 15.84, 43.74], [3.76, 14.16, 42.86], [0.37, 14.17, 42.31], [2.04, 15.84, 41.94], [6.01, 14.17, 41.88], [7.72, 15.83, 40.36], [3.66, 14.17, 40.34], [5.37, 15.84, 40.05], [2.0, 15.85, 39.5], [0.13, 14.15, 38.62], [4.72, 14.18, 38.0], [6.45, 15.83, 37.75], [2.39, 14.19, 37.72], [4.11, 15.9, 36.14], [0.06, 14.19, 36.12], [1.77, 15.86, 35.81], [6.35, 15.88, 35.24], [4.47, 14.24, 34.27], [1.1, 14.25, 33.83], [2.76, 15.91, 33.57], [6.75, 14.25, 33.51], [3.4, 2.47, 44.48], [7.32, 0.8, 44.46], [1.06, 2.48, 44.38], [5.66, 2.47, 43.74], [3.76, 0.8, 42.86], [0.37, 0.8, 42.31], [2.04, 2.47, 41.94], [6.01, 0.8, 41.88], [7.72, 2.46, 40.36], [3.66, 0.8, 40.34], [5.37, 2.47, 40.05], [2.0, 2.48, 39.5], [0.13, 0.78, 38.62], [4.73, 0.79, 38.04], [6.46, 2.45, 37.77], [2.39, 0.81, 37.73], [4.13, 2.44, 36.2], [0.08, 0.79, 36.14], [1.78, 2.5, 35.79], [6.39, 2.44, 35.24], [4.47, 0.86, 34.25], [1.1, 0.92, 33.83], [2.83, 2.53, 33.56], [6.76, 0.83, 33.52], [3.4, 5.81, 44.48], [7.32, 4.15, 44.46], [1.06, 5.82, 44.38], [5.66, 5.81, 43.74], [3.76, 4.14, 42.86], [0.37, 4.14, 42.31], [2.04, 5.81, 41.94], [6.01, 4.14, 41.88], [7.72, 5.8, 40.36], [3.66, 4.14, 40.34], [5.37, 5.81, 40.05], [2.0, 5.82, 39.5], [0.13, 4.13, 38.62], [4.74, 4.11, 38.05], [6.44, 5.8, 37.75], [2.4, 4.13, 37.73], [4.15, 5.7, 36.17], [0.09, 4.13, 36.15], [1.79, 5.74, 35.79], [6.43, 5.72, 35.16], [4.54, 4.02, 34.27], [1.07, 4.07, 33.6], [2.83, 5.59, 33.62], [6.77, 4.0, 33.52], [3.4, 9.15, 44.48], [7.32, 7.49, 44.46], [1.06, 9.16, 44.38], [5.66, 9.16, 43.74], [3.76, 7.48, 42.86], [0.37, 7.48, 42.31], [2.04, 9.15, 41.94], [6.01, 7.48, 41.88], [7.72, 9.15, 40.36], [3.66, 7.49, 40.34], [5.37, 9.15, 40.05], [2.0, 9.17, 39.5], [0.13, 7.47, 38.62], [4.72, 7.47, 38.02], [6.44, 9.13, 37.74], [2.4, 7.48, 37.69], [4.1, 9.23, 36.14], [0.09, 7.41, 36.1], [1.73, 9.14, 35.82], [6.41, 9.16, 35.3], [4.5, 7.43, 34.58], [1.2, 7.34, 33.68], [2.83, 9.13, 33.58], [6.75, 7.56, 33.56], [3.4, 12.49, 44.48], [7.32, 10.83, 44.46], [1.06, 12.5, 44.38], [5.66, 12.5, 43.74], [3.76, 10.82, 42.86], [0.37, 10.82, 42.31], [2.04, 12.5, 41.94], [6.01, 10.82, 41.88], [7.72, 12.49, 40.36], [3.66, 10.83, 40.34], [5.37, 12.5, 40.05], [2.0, 12.51, 39.5], [0.13, 10.81, 38.62], [4.74, 10.83, 38.01], [6.44, 12.52, 37.74], [2.39, 10.83, 37.71], [4.12, 12.51, 36.15], [0.08, 10.86, 36.13], [1.76, 12.53, 35.85], [6.36, 12.53, 35.2], [4.49, 10.88, 34.25], [1.17, 10.8, 33.78], [2.77, 12.59, 33.66], [6.8, 10.75, 33.59]], "largest_force_eV_per_A": 0.066}, "notes_on_the_results": {"warnings": ["The joined cell has rearranged, moving an atom of Se in Sb₂Se₃ by 3.3 Å, and another search could end elsewhere.", "The crystals have begun to react or mix, and the values include that. These atoms have lost at least half of their shortest bonds to their own crystal, and are bonded to the other: 1 Se of Sb₂Se₃ (from Sb to Si)."]}, "run_times": ["structure search with the learned potential PET-MAD and D3 (240 atoms): 797 s on 16 vCPUs (AMD EPYC).", "r²SCAN+rVV10 potentials and edges of a bulk crystal in our DFT code (20 atoms): 27 s on 16 vCPUs (AMD EPYC).", "HSE06 band edges of a bulk crystal in our DFT code (20 atoms): 43 s on 16 vCPUs (AMD EPYC).", "r²SCAN+rVV10 relaxation of a slab in our DFT code, 3 runs (120 to 240 atoms): 185 to 1,530 s each on 16 vCPUs (Intel Xeon).", "r²SCAN+rVV10 single point of a slab in our DFT code (240 atoms): 427 s on 60 vCPUs (AMD EPYC).", "r²SCAN+rVV10 single point of a slab in our DFT code, 2 runs (120 atoms): 140 to 185 s each on 16 vCPUs (AMD EPYC, Intel Xeon).", "r²SCAN+rVV10 single point of a slab in our DFT code, with no result as it stopped with an error, 2 runs: 658 to 1,135 s each on 16 vCPUs (Intel Xeon)."]}